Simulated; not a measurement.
{"reaction": "ScCp3 + AlCl3 → ScCp2Cl + AlCpCl2", "what": "Exchange of ligands in the gas: Cp on Sc changes places with Cl on the Al of AlCl3.", "abbreviations": {"Cp": "cyclopentadienyl, C5H5"}, "about": "One reaction of two uncharged molecules in the gas. The first is a precursor for atomic layer or chemical vapour deposition, a fragment of one or the product of its earlier exchanges, and the other a co-reactant, etchant, by-product or radical that it may meet. Such reactions run where doses overlap, and are only analogues of those on a surface. The reaction was listed by rule, so the same pair may react faster in another way, and its molecules may never have been made. Each is taken as a monomer, though some, such as BH3 and many of Al's, dimerise. Formulas show which atoms are joined, and no multiple bonds.", "method": {"program": "PySCF 2.15.1, in Gaussian basis sets with density fitting. Elements beyond Kr have scalar-relativistic core potentials, and lighter ones no relativity.", "search": "The learned potential OrbMol-v2 searched each molecule's shapes, conformers and spins. It sought the path from random guesses with the bonds half made, and by drawing the free molecules together, and followed each saddle down on both sides. Isomers of one complex are taken to interconvert freely.", "structures": "The lowest few forms of each molecule and the lowest path's saddles were relaxed in ωB97X-D3(BJ), in def2-TZVP with def2-SVP on C and H. So were that path's intermediates, and the reactants' complex and the deepest one where the potential binds them by over 34 kJ/mol, in one whole spin. That functional also gave the harmonic vibrations (by finite differences), the dipoles, the Mayer bond orders and the Hirshfeld charges, whose free atoms are spherical, spin-restricted Hartree–Fock ones.", "energies": "Single points on those structures in def2-TZVPD, with no counterpoise correction. ωB97M-V is the main method, and each molecule has the spin that is lowest in it. Open shells are unrestricted, and so is a singlet saddle, pair's complex or molecule with a partly filled d shell, where ωB97X-D3(BJ) finds that lower. Those states were tested for stability only in that functional, from which the others start. The d⁰ molecules of Cr, Ru and Os were tested too, unless a doubt says otherwise, but are taken as open shells only where all four functionals prefer that by 8 kJ/mol or more, since exact exchange favours it. Other singlet molecules are restricted and untested. r²SCAN has no exact exchange, and usually puts barriers too low. Spin–orbit coupling is left out, but for the levels of free O, OH and halogen atoms, which are from separate first-order PBE0 runs in our DFT code.", "thermal_terms": "Ideal gases at 1 bar, of rigid rotors with unscaled harmonic vibrations, each in one conformer. The entropy of modes under about 100 cm⁻¹ is damped by Grimme's formula. All the methods share these terms.", "rates": "Transition-state theory from the free reactants over each saddle, with Eckart's tunnelling. That is in series with their meeting, as hard spheres 5 Å across, and with the products' parting, by detailed balance with such a meeting (or for a single product, with its falling apart at kT/h). They're forward rates, in the limit of high pressure, with any complex in a steady state. An error of 10 kJ/mol changes one eightfold at 300 °C. The shared entropies' error can be tenfold too, and isn't in the spread."}, "known_errors": ["Against measurements on small molecules, ωB97M-V missed three of our five marks. Its reaction enthalpies are off by 7 kJ/mol on average (8%) in 27 cases with no transition metal, which passed, and by 20 (24%) in 14 with one, which missed. Its 16 rates of abstraction are off threefold on average, which passed. Its 12 other rates are off twentyfold, and their changes between like cases by 106%, which missed. The worst are its only two of transition metals: Ti(NMe2)4 with NH3 is ten million times too slow, for no known reason, and Fe(CO)4 with H2, which changes spin, 20,000 times too fast. Its 20 activation energies are off by 7 kJ/mol (42%), which missed. In that order CCSD(T), which lacks that Ti case, is off by 6%, 16%, elevenfold, eightfold and 21%. Four more cases have no calculated rate. Nearly all the rates are of silanes and germanes, and none is of Mo, W, Ru, Rh or Ir, nor of an exchange between centres, a silylation, an addition to an oxo or a transfer of O.", "In 47 random cases with a rate, most of them small, a separate search from other random starts gave one over ten times higher in 1 (2%), by 300,000 times, and over ten times lower in 2.", "DFT refines only the potential's lowest saddle for a stage, unless that fails. "], "molecules": {"ScCp3": {"spin": "singlet", "reacting_bonds": ["Sc–C 2.51 Å, order 0.34; summed over that group's 5 donor atoms, 1.66"], "charges_e": ["Sc +0.43"], "dipole_D": 0.01, "symmetry_number": 3}, "AlCl3": {"spin": "singlet", "reacting_bonds": ["Al–Cl 2.07 Å, order 1.27"], "charges_e": ["Al +0.54"], "dipole_D": 0.0, "symmetry_number": 6}, "ScCp2Cl": {"spin": "singlet", "reacting_bonds": ["Sc–Cl 2.37 Å, order 1.00"], "charges_e": ["Sc +0.44"], "dipole_D": 3.62, "symmetry_number": 1}, "AlCpCl2": {"spin": "singlet", "reacting_bonds": ["Al–C 2.19 Å, order 0.47; summed over that group's 5 donor atoms, 2.18"], "charges_e": ["Al +0.46"], "dipole_D": 4.17, "symmetry_number": 1}}, "reaction_enthalpy_at_298_K_kJ_mol": {"ωB97M-V": -44.9, "PW6B95-D3(BJ)": -43.1, "PBE0-D3(BJ)": -53.4, "r²SCAN-D4": -45.5, "range": "10.3 kJ/mol, 22% of their mean size", "signs": "agree"}, "of_which_zero_point_kJ_mol": -0.6, "ωB97M-V_reaction_free_energy_at_1_bar_kJ_mol": {"100 °C": -63.9, "200 °C": -68.5, "300 °C": -72.9, "400 °C": -77.2}, "paths": [{"whole_spin": "singlet", "tries": 100, "path": "The lowest found. A lower one may exist.", "stages": [{"no_barrier": "On the potential the free reactants can fall together into an intermediate with both the old and the new bonds with no barrier. ωB97X-D3(BJ) single points at 17 places on that approach, from +6 to -186 kJ/mol over those molecules in their lowest spins, show none over 4 kJ/mol, though one between two of them wouldn't show, and that functional and basis tend to bind more than ωB97M-V does."}, {"no_barrier": "On the potential the free products can fall together into an intermediate with both the old and the new bonds with no barrier. ωB97X-D3(BJ) single points at 19 places on that approach, from +6 to -122 kJ/mol over those molecules in their lowest spins, show none over 4 kJ/mol, though one between two of them wouldn't show, and that functional and basis tend to bind more than ωB97M-V does."}], "lowest_complexes_found": [{"what": "the products' complex", "enthalpy_over_the_free_reactants_at_298_K_kJ_mol": {"ωB97M-V": -175.6, "PW6B95-D3(BJ)": -178.5, "PBE0-D3(BJ)": -180.4, "r²SCAN-D4": -167.3, "range": "13.1 kJ/mol, 7% of their mean size", "signs": "agree"}, "entropy_at_298_K_J_mol_K": -168.4, "parting": ["Sc–C 4.85 Å, order 0.00", "Al–Cl 2.29 Å, order 0.63"], "forming": ["Sc–Cl 2.57 Å, order 0.56", "Al–C 2.24 Å, order 0.46; summed over that group's 5 donor atoms, 2.20"], "other_bonds_between_the_two": ["Sc–Cl 2.57 Å, order 0.56"], "charge_on_the_first_reactants_atoms_e": 0.14}, {"what": "an intermediate with both the old and the new bonds", "enthalpy_over_the_free_reactants_at_298_K_kJ_mol": {"ωB97M-V": -155.9, "PW6B95-D3(BJ)": -150.3, "PBE0-D3(BJ)": -161.5, "r²SCAN-D4": -154.0, "range": "11.2 kJ/mol, 7% of their mean size", "signs": "agree"}, "entropy_at_298_K_J_mol_K": -172.6, "parting": ["Sc–C 2.59 Å, order 0.33; summed over that group's 5 donor atoms, 0.45", "Al–Cl 2.22 Å, order 0.76"], "forming": ["Sc–Cl 2.57 Å, order 0.54", "Al–C 2.04 Å, order 0.70; summed over that group's 5 donor atoms, 0.97"], "charge_on_the_first_reactants_atoms_e": 0.21}, {"what": "the reactants' complex", "enthalpy_over_the_free_reactants_at_298_K_kJ_mol": {"ωB97M-V": -109.1, "PW6B95-D3(BJ)": -101.7, "PBE0-D3(BJ)": -115.3, "r²SCAN-D4": -112.0, "range": "13.6 kJ/mol, 12% of their mean size", "signs": "agree"}, "entropy_at_298_K_J_mol_K": -170.1, "parting": ["Sc–C 2.51 Å, order 0.35; summed over that group's 5 donor atoms, 0.96", "Al–Cl 2.12 Å, order 1.12"], "forming": ["Sc–Cl 5.79 Å, order 0.00", "Al–C 2.14 Å, order 0.52; summed over that group's 5 donor atoms, 0.67"], "charge_on_the_first_reactants_atoms_e": 0.43}]}], "rates": {"no_saddle": "The methods enter only by the reaction's free energy, so their agreement says nothing of the rate's error.", "°C": [100, 200, 300, 400], "log10_rate_constant_cm3_per_molecule_and_s": {"hard spheres": [-9.6, -9.6, -9.5, -9.5]}, "ωB97M-V_log10_chance_per_collision": [0.0, 0.0, 0.0, 0.0], "ωB97M-V_limited_at_300_°C_by": "the reactants' meeting, so this is only a ceiling, and the need to line up can make the real rate far lower"}, "run_times": ["search over shapes, conformers and spins, with the learned potential OrbMol-v2 (31 atoms): 232 s on 16 vCPUs (AMD EPYC).", "ωB97X-D3(BJ) relaxations and vibrations, and single points in four functionals, in PySCF (31 atoms): 3,483 s on 16 vCPUs (AMD EPYC).", "search over shapes, conformers and spins, with the learned potential OrbMol-v2, 3 runs (4 to 22 atoms): 13 to 123 s each on 4 vCPUs (AMD EPYC).", "ωB97X-D3(BJ) relaxations and vibrations, and single points in four functionals, in PySCF (4 atoms): 68 s on 4 vCPUs (AMD EPYC).", "ωB97X-D3(BJ) relaxations and vibrations, and single points in four functionals, in PySCF, 2 runs (13 to 22 atoms): 547 to 3,565 s each on 8 vCPUs (AMD EPYC).", "search for a reaction's path, with the learned potential OrbMol-v2 (35 atoms): 2,652 s on 16 vCPUs (AMD EPYC).", "ωB97X-D3(BJ) single points along a path, in PySCF, 2 runs (35 atoms): 1,029 to 1,051 s each on 32 vCPUs (AMD EPYC, Intel Xeon).", "ωB97X-D3(BJ) relaxation of a complex, its vibrations, and single points in four functionals, in PySCF, 3 runs (35 atoms): 5,843 to 7,850 s each on 32 vCPUs (AMD EPYC)."]}